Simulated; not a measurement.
{"material": "Fm-3m ZrB₁₂(111) on R-3m Sr₃P₂O₈(0001)", "family": "metals on semiconductors and insulators", "design": {"substrate": "Sr3P2O8", "film": "ZrB12", "fit": 1}, "method": "One abrupt interface between two stoichiometric slabs in vacuum, at 0 K, with the film strained to the substrate. Indices are on the axes of each space group's standard setting. Each crystal was relaxed beforehand in r²SCAN+rVV10 in VASP. The learned potential PET-MAD ranked its faces and endings, and with D3 chose the arrangement, and but for magnetic metals and some other magnets set the film's thinning and inner displacements and each slab's far face, which DFT holds as they are. r²SCAN+rVV10 in our DFT code (PAW, 480 eV, dipole correction) relaxed up to 6 Å on each side of the interface, and the same atoms of each slab alone, for up to three pairs of endings. The values are those of the pair with the highest work of separation less the cost of its two cuts, which is the potential's less what the bare slabs gain in DFT. Band edges are those of the unstrained bulk crystals in HSE06, plus any spin–orbit shift from r²SCAN in VASP, lined up by the atoms' potentials in each slab's middle, and followed to the interface along any field there.", "check_against_measurements": {"summary": "The barriers were compared with published measurements on 249 pairs, whatever face was measured and with a pair's two barriers related by its measured gap, and were 0.45 eV off for electrons and 0.53 for holes (root mean square), with the largest misses on wide gaps. Their differences between two substrates under one metal beat predicting none, though for electrons only narrowly without the gaps of over 5 eV, but those between two metals on one substrate didn't: they were 0.44 eV off against 0.38, though 70% of those measured at 0.2 eV or more had the right sign. The works were compared with those of 62 pairs, mostly from liquid drops on ceramics or glass and then raised by 28% (the median by which the solid metals' calculated surface energies exceed their liquids' measured surface tensions), and were 0.76 J/m² too high on average, most of all on nitrides, SiC and diamond, and their differences were worse than predicting none (1.04 against 0.54 J/m²). The dipole is unchecked. Where two metals' barriers were calculated to differ by 0.65 eV or more, the measured difference was typically a third of that, so a ranking of metals is the calculation's, and may not hold in real contacts. The 25 electron barriers that were calculated at 0.6 eV or less, with 1.5 eV or more for holes, were 0.5 eV too low on average. About a fifth of the library was added after this comparison: most of its magnets, ordered alloys and semimetals, every crystal of over 24 atoms, and those with Pr, Nd or a noble gas. Eleven electron barriers with those metals, seven of them Cr's, were then 0.77 eV off, or 0.43 without Cr on BN, which was 2.2 eV too low. Three more were stopped unfinished.", "properties": {"electron barrier": {"bar": "missed, with an error in a change of substrate of 0.63 eV, against a bar of 0.40 and 1.31 for predicting no change", "least_change_taken_as_resolved": "0.65 eV"}, "hole barrier": {"bar": "missed, with an error in a change of substrate of 0.80 eV, against a bar of 0.40 and 1.71 for predicting no change", "least_change_taken_as_resolved": "0.8 eV"}}, "failed": {"a barrier's change between two metals on one substrate": "an error of 0.44 eV, against a bar of 0.40 and 0.38 for predicting no change", "work of separation": "an error in a change of 1.04 J/m², against a bar of 0.45 and 0.54 for predicting no change"}}, "known_limit": "Against measurements of liquid metals on crystals with a gap, this method's works of separation did worse than predicting no change. They are those of ideal, clean faces, and can be many times the measured ones, above all on diamond, SiC and nitrides. Our DFT code often warns that a k-mesh, which is shifted off Γ, lacks the crystal's symmetry. For 107 bulk crystals with that warning, the HSE06 gaps were within 0.1 eV of VASP's. Its effect on the slabs is untested.", "warnings": ["Nothing tests how far the two crystals would react in time, or whether this interface could be grown. Other faces, endings or oxygen contents can give very different values."], "substrate": {"formula": "Sr3P2O8", "space_group": "R-3m", "lattice_lengths_A": [5.363, 5.363, 19.742], "face": "(0001)", "cells_in_the_ending": 1, "outer_planes_before_relaxing": "Sr, O₃ at 0.5 Å, P at 1.1 Å, SrO₂ at 2.5 Å", "on_the_relaxed_bare_face": "each element's outermost atom lies at a depth of 0.0 Å for Sr, 0.3 Å for O and 0.9 Å for P", "hse06_gap_eV": 7.53, "r2scan_rvv10_gap_without_spin_orbit_coupling_eV": 6.48, "spin_orbit_coupling_included": true, "bare_ionisation_energy_eV": 5.41, "bare_electron_affinity_eV": -2.12}, "film": {"formula": "ZrB12", "space_group": "Fm-3m", "lattice_lengths_A": [7.388, 7.388, 7.388], "face": "(111)", "cells_in_the_ending": 1, "outer_planes_before_relaxing": "B₆, B₃ at 1.4 Å, Zr at 2.1 Å, B₃ at 2.8 Å", "on_the_relaxed_bare_face": "each element's outermost atom lies at a depth of 0.0 Å for B and 2.4 Å for Zr", "note": "The lattice lengths are the unstrained crystal's, and the bare levels the strained film's.", "bare_work_function_eV": 6.16}, "fit": "1 cell of ZrB₁₂(111) on 1 of Sr₃P₂O₈(0001), with [01-1] along [1-210], in 24.9 Å² and 78 atoms; the film is strained by +2.7% and +2.7% in the plane and −0.3% along its normal", "values": {"electron_barrier_eV": 3.65, "hole_barrier_eV": 3.89, "work_of_separation_J_per_m2": 0.89, "shortest_distance_across_A": 1.61, "interface_dipole_eV": 4.64}, "standard_errors": {}, "definitions": {"electron_barrier_eV": "The substrate's conduction edge less the Fermi level.", "hole_barrier_eV": "The Fermi level less the substrate's valence edge.", "work_of_separation_J_per_m2": "The energy to part the interface into two relaxed slabs, with the film still strained.", "shortest_distance_across_A": "The shortest distance between an atom of the substrate and one of the film.", "interface_dipole_eV": "How far joining raises the film's levels against the substrate's, from where a common vacuum level puts them."}, "search": ["the learned potential PET-MAD, with D3's dispersion, relaxed 32 placings of 2 pairs of endings, and has a work of separation of 0.69 J/m² for this one", "Sr₃P₂O₈ ends, before relaxing and in one cell of its face, in Sr, O₃ at 0.5 Å, P at 1.1 Å, SrO₂ at 2.5 Å", "ZrB₁₂ ends, before relaxing and in one cell of its face, in B₆, B₃ at 1.4 Å, Zr at 2.1 Å, B₃ at 2.8 Å"], "other_endings": ["in the same DFT with ZrB₁₂ ending in B₃, Zr at 0.7 Å, B₃ at 1.4 Å, B₆ at 2.8 Å, which ranks 0.49 J/m² behind: electron barrier 3.85 eV, hole barrier 3.68 eV, dipole +3.61 eV and work of separation 0.45 J/m², with a bare work function of 5.34 eV for ZrB₁₂ and Zr–O nearest across (its joined cell's furthest atom, of O, moved 0.64 Å)"], "bonding": "shortest distance across 1.61 Å (B–O, the film's atom first); contacts within 1.17 times their covalent radii and 0.7 Å of both atoms' shortest: B–O 4.0 per nm² at 1.61 Å, B–Sr 20.1 per nm² at 2.75–3.14 Å", "structure": {"cell_A": [[5.363, 0.0, 0.0], [-2.682, 4.645, 0.0], [0.0, 0.0, 44.8]], "symbols": "Sr O O O P O Sr O P O O O Sr Sr O O O P O Sr O P O O O Sr Sr O O O P O Sr O P O O O Sr B B B Zr B B B B B B B B B B B B Zr B B B B B B B B B B B B Zr B B B B B B B B B", "substrate_atoms": 39, "positions_from_the_learned_potential_A": [[-2.68, 4.64, 6.6], [3.94, 2.27, 6.97], [1.43, 2.28, 6.97], [2.67, 0.1, 6.96], [2.68, 1.55, 7.51], [2.68, 4.64, 8.91], [0.0, 3.1, 8.91], [2.68, 1.54, 9.05], [2.68, 4.64, 10.44], [1.42, 3.92, 10.95], [-1.42, 3.91, 10.95], [0.0, 1.46, 10.95], [2.68, 1.55, 11.47], [-0.0, 3.1, 13.03], [1.26, 0.73, 13.57], [4.11, 0.73, 13.57], [2.68, 3.19, 13.57], [2.68, 4.64, 14.09], [0.0, 3.1, 15.46], [2.68, 1.55, 15.54], [2.68, 4.64, 15.62], [0.0, 3.1, 16.99], [-1.26, 2.37, 17.52], [1.26, 2.37, 17.52], [-0.0, 4.55, 17.52], [-2.68, 4.64, 18.06], [2.68, 1.55, 19.61], [1.26, 3.82, 20.12], [-1.26, 3.83, 20.1], [-0.0, 1.64, 20.07], [-0.0, 3.09, 20.62], [2.65, 1.47, 22.01], [0.02, 0.06, 22.17], [-0.02, 3.04, 22.14], [2.68, 1.56, 23.55], [1.43, 0.86, 24.12], [3.93, 0.84, 24.08], [2.7, 3.02, 24.02], [0.0, 3.12, 24.52], [0.01, 1.12, 38.2], [1.89, 4.38, 38.19], [-1.87, 4.38, 38.2], [2.68, 1.73, 37.42], [0.01, 2.27, 37.0], [0.89, 3.8, 37.01], [-0.87, 3.8, 37.01], [1.79, 0.21, 35.54], [0.92, 1.71, 35.54], [-1.81, 3.28, 35.55], [1.82, 3.28, 35.55], [-0.9, 1.71, 35.54], [3.6, 0.21, 35.54], [0.01, 4.33, 34.09], [-0.89, 2.77, 34.09], [0.91, 2.76, 34.1], [0.01, 0.19, 33.42], [2.7, 0.69, 32.74], [3.59, 2.27, 32.74], [1.79, 2.26, 32.75], [1.78, 3.31, 31.3], [3.61, 0.17, 31.3], [0.88, 1.73, 31.3], [-0.85, 1.74, 31.3], [1.79, 0.16, 31.3], [-1.76, 3.31, 31.3], [2.69, 2.76, 29.87], [1.8, 1.19, 29.83], [3.6, 1.2, 29.83], [0.01, 3.41, 29.26], [2.69, 3.79, 28.55], [0.95, 0.62, 28.44], [4.46, 0.64, 28.44], [-0.84, 1.95, 27.19], [-1.66, 3.5, 27.17], [3.55, 0.35, 26.91], [1.84, 0.35, 26.91], [1.68, 3.49, 27.16], [0.85, 1.94, 27.19]], "relaxed_positions_A": [[-2.68, 4.64, 6.6], [3.94, 2.27, 6.97], [1.43, 2.28, 6.97], [2.67, 0.1, 6.96], [2.68, 1.55, 7.51], [2.68, 4.64, 8.91], [0.0, 3.1, 8.91], [2.68, 1.54, 9.05], [2.68, 4.64, 10.44], [1.42, 3.92, 10.95], [-1.42, 3.91, 10.95], [0.0, 1.46, 10.95], [2.68, 1.55, 11.47], [0.0, 3.1, 13.03], [1.26, 0.73, 13.57], [4.11, 0.73, 13.57], [2.68, 3.19, 13.57], [2.68, 4.64, 14.09], [0.0, 3.1, 15.46], [2.68, 1.55, 15.54], [2.68, 4.64, 15.62], [0.0, 3.1, 16.99], [-1.26, 2.37, 17.52], [1.26, 2.37, 17.52], [0.0, 4.55, 17.52], [-2.68, 4.64, 18.06], [2.68, 1.55, 19.61], [1.27, 3.84, 20.06], [-1.26, 3.85, 20.2], [0.0, 1.66, 20.06], [0.03, 3.1, 20.63], [3.05, 1.36, 22.22], [-0.13, 0.11, 22.12], [0.16, 3.01, 22.14], [2.58, 1.65, 23.66], [1.26, 0.95, 23.96], [3.68, 0.99, 24.66], [2.56, 3.13, 23.95], [-0.16, 3.24, 24.53], [-0.2, 1.35, 37.92], [1.68, 4.6, 37.91], [-2.08, 4.6, 37.91], [2.47, 1.96, 37.13], [-0.2, 2.5, 36.72], [0.68, 4.02, 36.72], [-1.08, 4.02, 36.72], [1.58, 0.44, 35.26], [0.71, 1.94, 35.26], [-2.02, 3.5, 35.26], [1.61, 3.5, 35.26], [-1.11, 1.94, 35.26], [3.39, 0.44, 35.26], [-0.2, 4.56, 33.81], [-1.1, 2.99, 33.81], [0.7, 2.99, 33.81], [-0.2, 0.42, 33.14], [2.49, 0.92, 32.46], [3.38, 2.49, 32.46], [1.58, 2.48, 32.46], [1.57, 3.54, 31.01], [3.4, 0.39, 31.01], [0.67, 1.96, 31.02], [-1.06, 1.96, 31.01], [1.58, 0.39, 31.01], [-1.97, 3.54, 31.01], [2.46, 2.99, 29.59], [1.58, 1.4, 29.55], [3.38, 1.42, 29.51], [-0.17, 3.59, 29.07], [2.43, 4.05, 28.28], [0.76, 0.83, 28.13], [4.23, 0.89, 28.05], [-0.93, 2.35, 27.02], [-1.77, 3.88, 27.0], [3.43, 0.74, 26.23], [1.68, 0.76, 26.63], [1.54, 3.88, 26.86], [0.76, 2.27, 26.94]], "largest_force_eV_per_A": 0.056}, "run_times": ["structure search with the learned potential PET-MAD and D3 (78 atoms): 263 s on 16 vCPUs (AMD EPYC).", "r²SCAN+rVV10 potentials and edges of a bulk crystal in our DFT code (13 atoms): 6 s on 16 vCPUs (AMD EPYC).", "HSE06 band edges of a bulk crystal in our DFT code (13 atoms): 11 s on 16 vCPUs (AMD EPYC).", "r²SCAN+rVV10 relaxation of a slab in our DFT code, 6 runs (39 to 78 atoms): 25 to 378 s each on 16 vCPUs (AMD EPYC).", "r²SCAN+rVV10 single point of a slab in our DFT code, 5 runs (39 to 78 atoms): 18 to 146 s each on 16 vCPUs (AMD EPYC)."]}